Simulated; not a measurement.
{"material": "P-3m1 Ba₃MgNb₂O₉(11-20) on P2₁/c Ba₃As₁₄(010)", "family": "junctions of semiconductors and insulators", "design": {"substrate": "Ba3As14", "film": "Ba3MgNb2O9", "fit": 1}, "method": "One abrupt interface between two stoichiometric slabs in vacuum, at 0 K, with the film strained to the substrate. Indices are on the axes of each space group's standard setting. Each crystal was relaxed beforehand in r²SCAN+rVV10 in VASP. The learned potential PET-MAD ranked its faces and endings, and with D3 chose the arrangement, and but for magnetic metals and some other magnets set the film's thinning and inner displacements and each slab's far face, which DFT holds as they are. r²SCAN+rVV10 in our DFT code (PAW, 480 eV, dipole correction) relaxed up to 6 Å on each side of the interface, and the same atoms of each slab alone, for up to three pairs of endings. The values are those of the pair with the highest work of separation less the cost of its two cuts, which is the potential's less what the bare slabs gain in DFT. Band edges are those of the unstrained bulk crystals in HSE06, plus any spin–orbit shift from r²SCAN in VASP, lined up by the atoms' potentials in each slab's middle, and followed to the interface along any field there.", "check_against_measurements": {"summary": "The valence offsets were compared with published measurements on 103 pairs, whatever face was measured, and the conduction offsets on 40, many of them derived from measured gaps. They were 0.91 and 0.93 eV off (root mean square). Half of the valence offsets were within 0.38 eV, but 19 missed by over 1 eV, and the worst by 3.9 eV. Sorted afterwards, those with a face that is said to be made neutral by a partly filled plane, or with a warning of a field, did no better than predicting no change, and those with a gap of over 6 eV were about 1.2 eV off. The work and the dipole are unchecked. About a fifth of the library was added after this comparison: most of its magnets, ordered alloys and semimetals, every crystal of over 24 atoms, and those with Pr, Nd or a noble gas.", "properties": {"valence offset": {"bar": "missed, with a mean error in a change of 0.92 eV, against a bar of 0.35 and 1.76 for predicting no change", "least_change_taken_as_resolved": "0.95 eV"}, "conduction offset": {"bar": "missed, with a mean error in a change of 0.70 eV, against a bar of 0.35 and 1.42 for predicting no change", "least_change_taken_as_resolved": "0.95 eV"}}}, "warnings": ["Only those faces of Ba₃As₁₄ that have small cells were tried, so it may have one of lower energy.", "Nothing tests how far the two crystals would react in time, or whether this interface could be grown. Other faces, endings or oxygen contents can give very different values."], "caution": "Some of these results are doubtful; see the notes after them.", "substrate": {"formula": "Ba3As14", "space_group": "P2_1/c", "lattice_lengths_A": [6.878, 13.681, 12.175], "face": "(010)", "cells_in_the_ending": 1, "outer_planes_before_relaxing": "As, As at 0.8 Å, As at 1.3 Å, BaAs at 1.8 Å (the cut goes through a plane of As₂, and leaves it partly filled, with As)", "on_the_relaxed_bare_face": "each element's outermost atom lies at a depth of 0.0 Å for As and 2.1 Å for Ba", "hse06_gap_eV": 1.76, "r2scan_rvv10_gap_without_spin_orbit_coupling_eV": 1.4, "spin_orbit_coupling_included": true, "bare_ionisation_energy_eV": 5.55, "bare_electron_affinity_eV": 3.79}, "film": {"formula": "Ba3MgNb2O9", "space_group": "P-3m1", "lattice_lengths_A": [5.762, 5.762, 7.072], "face": "(11-20)", "cells_in_the_ending": 1, "outer_planes_before_relaxing": "O₃, Ba₃MgNb₂O₃ at 1.4 Å, O₆ at 2.9 Å (the cut goes through a plane of O₆, and leaves it partly filled, with O₃)", "on_the_relaxed_bare_face": "each element's outermost atom lies at a depth of 0.0 Å for O, 1.1 Å for Ba, 1.2 Å for Nb and 1.7 Å for Mg", "note": "The lattice lengths are the unstrained crystal's, and the bare levels the strained film's.", "hse06_gap_eV": 4.26, "r2scan_rvv10_gap_without_spin_orbit_coupling_eV": 3.29, "spin_orbit_coupling_included": true, "bare_ionisation_energy_eV": 7.15, "bare_electron_affinity_eV": 2.9}, "fit": "1 cell of Ba₃MgNb₂O₉(11-20) on 1 of Ba₃As₁₄(010), with [0001] along [100], in 69.2 Å² and 173 atoms; the film is strained by +0.9% and −2.7% in the plane and +0.7% along its normal", "values": {"valence_offset_eV": -2.12, "conduction_offset_eV": 0.38, "work_of_separation_J_per_m2": 0.9, "shortest_distance_across_A": 2.46, "interface_dipole_eV": -0.51, "alignment": "straddling (type I), with the lower conduction edge in Ba₃As₁₄ and the higher valence edge in Ba₃As₁₄"}, "standard_errors": {}, "definitions": {"valence_offset_eV": "The film's valence edge less the substrate's.", "conduction_offset_eV": "The film's conduction edge less the substrate's.", "work_of_separation_J_per_m2": "The energy to part the interface into two relaxed slabs, with the film still strained.", "shortest_distance_across_A": "The shortest distance between an atom of the substrate and one of the film.", "interface_dipole_eV": "How far joining raises the film's levels against the substrate's, from where a common vacuum level puts them."}, "search": ["the learned potential PET-MAD, with D3's dispersion, relaxed 32 placings, and has a work of separation of 0.88 J/m² for this one", "Ba₃As₁₄ ends, before relaxing and in one cell of its face, in As, As at 0.8 Å, As at 1.3 Å, BaAs at 1.8 Å (the cut goes through a plane of As₂, and leaves it partly filled, with As)", "Ba₃MgNb₂O₉ ends, before relaxing and in one cell of its face, in O₃, Ba₃MgNb₂O₃ at 1.4 Å, O₆ at 2.9 Å (the cut goes through a plane of O₆, and leaves it partly filled, with O₃)"], "other_endings": [], "bonding": "shortest distance across 2.46 Å (O–Ba, the film's atom first); contacts within 1.17 times their covalent radii and 0.7 Å of both atoms' shortest: O–Ba 2.9 per nm² at 2.46–2.60 Å, Nb–As 1.4 per nm² at 3.16 Å, Ba–As 5.8 per nm² at 3.24–3.70 Å", "structure": {"cell_A": [[6.878, 0.0, 0.0], [-0.032, 10.067, 0.0], [0.0, 0.0, 64.0]], "symbols": "As As As Ba As As As As Ba As As As As Ba As As As As As As Ba As As As As Ba As As As As Ba As As As As As As Ba As As As As Ba As As As As Ba As As As As As As Ba As As As As Ba As As As As Ba As As As O O O Ba Ba Ba Mg Nb Nb O O O O O O O O O Ba Ba Ba Mg Nb Nb O O O O O O O O O Ba Ba Ba Mg Nb Nb O O O O O O O O O Ba Ba Ba Mg Nb Nb O O O O O O O O O Ba Ba Ba Mg Nb Nb O O O O O O O O O Ba Ba Ba Mg Nb Nb O O O O O O O O O Ba Ba Ba Mg Nb Nb O O O O O O", "substrate_atoms": 68, "positions_from_the_learned_potential_A": [[1.08, 8.62, 7.6], [2.75, 7.13, 8.55], [1.45, 5.11, 8.98], [1.79, 0.87, 9.76], [6.26, 8.39, 9.23], [6.52, 6.11, 10.15], [2.9, 8.13, 10.8], [6.08, 1.9, 11.5], [3.47, 5.04, 11.63], [0.6, 8.01, 11.45], [3.86, 1.78, 12.34], [0.4, 3.76, 12.63], [0.67, 1.39, 13.48], [4.74, 8.78, 13.66], [5.68, 4.77, 14.08], [4.28, 2.82, 14.52], [2.55, 6.35, 14.56], [6.0, 1.32, 15.33], [0.82, 7.85, 15.37], [2.22, 9.81, 15.81], [1.32, 3.75, 16.23], [4.09, 6.43, 16.41], [3.8, 8.79, 17.29], [0.43, 6.8, 17.55], [4.18, 3.16, 18.32], [0.0, 0.0, 18.36], [2.67, 6.9, 18.41], [6.42, 3.27, 19.18], [3.05, 1.28, 19.44], [2.75, 3.64, 20.32], [5.53, 6.32, 20.5], [4.63, 0.26, 20.92], [6.02, 2.22, 21.36], [0.84, 8.75, 21.4], [4.3, 3.71, 22.17], [2.57, 7.25, 22.21], [1.17, 5.29, 22.65], [2.1, 1.28, 23.07], [6.18, 8.67, 23.25], [6.47, 6.31, 24.13], [2.96, 8.3, 24.39], [6.12, 1.87, 25.16], [3.42, 5.03, 25.21], [0.73, 8.2, 25.25], [3.88, 1.77, 26.02], [0.37, 3.76, 26.28], [0.67, 1.39, 27.16], [4.74, 8.78, 27.34], [5.68, 4.77, 27.76], [4.28, 2.82, 28.2], [2.55, 6.35, 28.24], [6.0, 1.32, 29.01], [0.82, 7.85, 29.06], [2.22, 9.81, 29.49], [1.19, 3.88, 29.94], [4.1, 6.38, 30.07], [3.9, 8.74, 30.87], [0.48, 6.97, 31.3], [3.52, 2.08, 31.85], [6.85, 0.31, 31.98], [2.73, 6.9, 32.07], [5.47, 3.4, 32.26], [3.34, 0.4, 33.72], [2.0, 2.49, 33.81], [5.56, 6.65, 34.23], [5.34, 0.81, 35.01], [5.5, 3.21, 34.62], [3.21, 4.05, 35.11], [5.05, 5.67, 56.11], [2.93, 9.31, 56.33], [0.56, 7.46, 56.4], [5.24, 3.37, 54.91], [0.57, 9.75, 55.09], [2.92, 6.75, 55.34], [1.85, 3.27, 54.75], [3.86, 9.96, 54.93], [6.48, 6.5, 55.21], [5.15, 8.46, 54.96], [3.09, 1.73, 55.13], [0.71, 4.88, 55.13], [0.57, 7.42, 53.66], [2.84, 9.3, 53.55], [5.29, 0.86, 53.68], [5.32, 5.74, 53.44], [3.04, 4.2, 53.58], [0.62, 2.38, 53.58], [5.25, 8.28, 52.17], [0.66, 5.02, 52.12], [2.96, 1.64, 52.04], [1.73, 8.29, 52.14], [4.03, 5.03, 52.13], [6.46, 1.6, 52.12], [5.24, 3.25, 52.12], [2.98, 6.62, 52.12], [0.55, 10.04, 52.11], [0.62, 2.42, 50.71], [2.98, 4.15, 50.71], [5.23, 5.81, 50.67], [5.25, 0.77, 50.67], [2.97, 9.19, 50.64], [0.6, 7.46, 50.63], [5.24, 3.29, 49.22], [0.63, 10.0, 49.22], [2.94, 6.64, 49.22], [1.8, 3.29, 49.22], [3.98, 10.0, 49.22], [6.47, 6.65, 49.22], [5.22, 8.32, 49.22], [2.99, 1.56, 49.22], [0.61, 5.02, 49.22], [0.6, 7.46, 47.81], [2.97, 9.18, 47.81], [5.25, 0.77, 47.77], [5.23, 5.8, 47.77], [2.98, 4.15, 47.74], [0.62, 2.42, 47.73], [5.22, 8.32, 46.32], [0.64, 4.97, 46.32], [2.96, 1.61, 46.32], [1.78, 8.32, 46.32], [4.0, 4.97, 46.32], [6.48, 1.61, 46.32], [5.24, 3.29, 46.32], [2.97, 6.59, 46.32], [0.59, 10.05, 46.32], [0.62, 2.42, 44.91], [2.98, 4.15, 44.91], [5.23, 5.81, 44.87], [5.25, 0.77, 44.87], [2.97, 9.19, 44.84], [0.6, 7.46, 44.83], [5.24, 3.29, 43.42], [0.63, 10.0, 43.42], [2.94, 6.64, 43.42], [1.8, 3.29, 43.42], [3.98, 10.0, 43.42], [6.47, 6.65, 43.42], [5.22, 8.32, 43.42], [2.99, 1.56, 43.42], [0.61, 5.02, 43.42], [0.6, 7.46, 42.01], [2.97, 9.18, 42.01], [5.25, 0.77, 41.97], [5.23, 5.8, 41.97], [2.98, 4.15, 41.94], [0.62, 2.42, 41.93], [5.23, 8.32, 40.49], [0.65, 4.98, 40.54], [2.97, 1.61, 40.54], [1.76, 8.31, 40.52], [4.02, 5.01, 40.54], [6.47, 1.59, 40.51], [5.24, 3.28, 40.54], [2.96, 6.6, 40.52], [0.58, 10.05, 40.52], [0.62, 2.4, 39.05], [3.03, 4.18, 39.08], [5.27, 5.79, 39.19], [5.27, 0.84, 39.03], [2.93, 9.22, 39.1], [0.61, 7.48, 38.97], [5.23, 3.33, 37.79], [0.59, 9.85, 37.54], [2.88, 6.68, 37.55], [1.88, 3.29, 37.76], [3.88, 9.93, 37.63], [6.45, 6.56, 37.55], [5.21, 8.42, 37.71], [2.98, 1.57, 37.63], [0.63, 4.94, 37.64], [0.38, 7.36, 36.09], [2.86, 9.11, 36.36], [5.03, 5.82, 36.48]], "relaxed_positions_A": [[1.08, 8.62, 7.6], [2.75, 7.13, 8.55], [1.45, 5.11, 8.98], [1.79, 0.87, 9.76], [6.26, 8.39, 9.23], [6.52, 6.11, 10.15], [2.9, 8.13, 10.8], [6.08, 1.9, 11.5], [3.47, 5.04, 11.63], [0.6, 8.01, 11.45], [3.86, 1.78, 12.34], [0.4, 3.76, 12.63], [0.67, 1.39, 13.48], [4.74, 8.78, 13.66], [5.68, 4.77, 14.08], [4.28, 2.82, 14.52], [2.55, 6.35, 14.56], [6.0, 1.32, 15.33], [0.82, 7.85, 15.37], [2.22, 9.81, 15.81], [1.32, 3.75, 16.23], [4.09, 6.43, 16.41], [3.8, 8.79, 17.29], [0.43, 6.8, 17.55], [4.18, 3.16, 18.32], [0.0, 0.0, 18.36], [2.67, 6.9, 18.41], [6.42, 3.27, 19.18], [3.05, 1.28, 19.44], [2.75, 3.64, 20.32], [5.53, 6.32, 20.5], [4.63, 0.26, 20.92], [6.02, 2.22, 21.36], [0.84, 8.75, 21.4], [4.3, 3.71, 22.17], [2.57, 7.25, 22.21], [1.17, 5.29, 22.65], [2.1, 1.28, 23.07], [6.18, 8.67, 23.25], [6.47, 6.31, 24.13], [2.96, 8.3, 24.39], [6.12, 1.87, 25.16], [3.42, 5.03, 25.21], [0.73, 8.2, 25.25], [3.88, 1.77, 26.02], [0.37, 3.76, 26.28], [0.67, 1.39, 27.16], [4.74, 8.78, 27.34], [5.68, 4.77, 27.76], [4.28, 2.82, 28.2], [2.55, 6.35, 28.24], [6.0, 1.32, 29.01], [0.82, 7.85, 29.06], [2.22, 9.81, 29.49], [1.23, 3.88, 29.96], [4.1, 6.38, 30.07], [3.86, 8.73, 30.9], [0.46, 6.97, 31.31], [3.53, 2.01, 31.85], [6.86, 0.29, 31.99], [2.72, 6.9, 32.08], [5.42, 3.43, 32.2], [3.33, 0.44, 33.79], [1.99, 2.51, 33.82], [5.53, 6.76, 34.27], [5.34, 0.87, 35.02], [5.49, 3.27, 34.55], [3.21, 4.09, 35.07], [5.04, 5.67, 56.11], [2.92, 9.31, 56.34], [0.55, 7.46, 56.4], [5.23, 3.37, 54.92], [0.56, 9.75, 55.09], [2.91, 6.75, 55.35], [1.85, 3.27, 54.76], [3.85, 9.96, 54.93], [6.47, 6.5, 55.21], [5.14, 8.46, 54.97], [3.08, 1.73, 55.14], [0.7, 4.88, 55.13], [0.56, 7.42, 53.66], [2.83, 9.3, 53.55], [5.28, 0.86, 53.68], [5.31, 5.74, 53.44], [3.03, 4.2, 53.58], [0.61, 2.38, 53.58], [5.24, 8.28, 52.17], [0.65, 5.02, 52.13], [2.95, 1.64, 52.05], [1.72, 8.29, 52.14], [4.02, 5.03, 52.14], [6.45, 1.6, 52.13], [5.23, 3.25, 52.12], [2.97, 6.62, 52.12], [0.54, 10.04, 52.11], [0.61, 2.43, 50.72], [2.97, 4.15, 50.72], [5.22, 5.81, 50.68], [5.24, 0.77, 50.68], [2.96, 9.19, 50.64], [0.59, 7.46, 50.64], [5.23, 3.29, 49.23], [0.62, 10.0, 49.23], [2.93, 6.64, 49.23], [1.79, 3.29, 49.23], [3.97, 10.0, 49.23], [6.46, 6.65, 49.23], [5.21, 8.32, 49.23], [2.98, 1.56, 49.22], [0.6, 5.02, 49.23], [0.59, 7.46, 47.82], [2.96, 9.18, 47.82], [5.24, 0.77, 47.78], [5.22, 5.81, 47.78], [2.97, 4.15, 47.74], [0.61, 2.42, 47.74], [5.21, 8.32, 46.33], [0.63, 4.97, 46.33], [2.95, 1.61, 46.33], [1.77, 8.32, 46.33], [3.99, 4.97, 46.33], [6.47, 1.61, 46.33], [5.23, 3.29, 46.33], [2.96, 6.59, 46.32], [0.58, 10.05, 46.33], [0.61, 2.43, 44.92], [2.97, 4.15, 44.92], [5.22, 5.81, 44.88], [5.24, 0.77, 44.88], [2.96, 9.19, 44.84], [0.59, 7.46, 44.84], [5.23, 3.29, 43.43], [0.62, 10.0, 43.43], [2.93, 6.64, 43.43], [1.79, 3.29, 43.43], [3.97, 10.0, 43.43], [6.46, 6.65, 43.43], [5.21, 8.32, 43.43], [2.98, 1.56, 43.42], [0.6, 5.02, 43.43], [0.59, 7.46, 42.01], [2.96, 9.18, 42.02], [5.24, 0.77, 41.98], [5.22, 5.81, 41.98], [2.97, 4.15, 41.94], [0.61, 2.42, 41.94], [5.22, 8.31, 40.49], [0.64, 4.98, 40.54], [2.95, 1.6, 40.55], [1.75, 8.31, 40.53], [4.01, 5.01, 40.54], [6.46, 1.59, 40.52], [5.24, 3.29, 40.55], [2.95, 6.6, 40.53], [0.58, 10.05, 40.53], [0.61, 2.4, 39.06], [3.03, 4.18, 39.08], [5.27, 5.8, 39.2], [5.26, 0.84, 39.04], [2.92, 9.22, 39.1], [0.6, 7.48, 38.99], [5.22, 3.33, 37.78], [0.58, 9.85, 37.56], [2.88, 6.68, 37.57], [1.86, 3.28, 37.78], [3.87, 9.93, 37.65], [6.45, 6.55, 37.56], [5.2, 8.43, 37.71], [2.97, 1.58, 37.65], [0.63, 4.94, 37.65], [0.38, 7.38, 36.11], [2.88, 9.1, 36.35], [5.03, 5.83, 36.49]], "largest_force_eV_per_A": 0.063}, "notes_on_the_results": {"warnings": ["Ba₃As₁₄'s bare levels, and so the dipole, are those of its partly filled plane, and may be far from a real surface's. So may the line-up, where the crystals hardly bond.", "Ba₃MgNb₂O₉'s bare levels, and so the dipole, are those of its partly filled plane, and may be far from a real surface's. So may the line-up, where the crystals hardly bond.", "The joined cell has rearranged, moving an atom of As in Ba₃As₁₄ by 1.4 Å, and another search could end elsewhere."]}, "run_times": ["structure search with the learned potential PET-MAD and D3 (173 atoms): 453 s on 16 vCPUs (AMD EPYC).", "r²SCAN+rVV10 potentials and edges of a bulk crystal in our DFT code, 2 runs (15 to 34 atoms): 8 to 16 s each on 16 vCPUs (AMD EPYC).", "HSE06 band edges of a bulk crystal in our DFT code (34 atoms): 66 s on 60 vCPUs (Intel Xeon).", "HSE06 band edges of a bulk crystal in our DFT code (15 atoms): 10 s on 16 vCPUs (AMD EPYC).", "r²SCAN+rVV10 relaxation of a slab in our DFT code, 3 runs (68 to 173 atoms): 85 to 882 s each on 16 vCPUs (AMD EPYC, Intel Xeon).", "r²SCAN+rVV10 single point of a slab in our DFT code, 3 runs (68 to 173 atoms): 81 to 422 s each on 16 vCPUs (Intel Xeon)."]}